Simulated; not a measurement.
{"material": "P4/mmm TiAl(101) on I4₁/amd Mg₂NF(100)", "family": "metals on semiconductors and insulators", "design": {"substrate": "Mg2NF", "film": "TiAl", "fit": 1}, "method": "One abrupt interface between two stoichiometric slabs in vacuum, at 0 K, with the film strained to the substrate. Indices are on the axes of each space group's standard setting. Each crystal was relaxed beforehand in r²SCAN+rVV10 in VASP. The learned potential PET-MAD ranked its faces and endings, and with D3 chose the arrangement, and but for magnetic metals and some other magnets set the film's thinning and inner displacements and each slab's far face, which DFT holds as they are. r²SCAN+rVV10 in our DFT code (PAW, 480 eV, dipole correction) relaxed up to 6 Å on each side of the interface, and the same atoms of each slab alone, for up to three pairs of endings. The values are those of the pair with the highest work of separation less the cost of its two cuts, which is the potential's less what the bare slabs gain in DFT. Band edges are those of the unstrained bulk crystals in HSE06, plus any spin–orbit shift from r²SCAN in VASP, lined up by the atoms' potentials in each slab's middle, and followed to the interface along any field there.", "check_against_measurements": {"summary": "The barriers were compared with published measurements on 249 pairs, whatever face was measured and with a pair's two barriers related by its measured gap, and were 0.45 eV off for electrons and 0.53 for holes (root mean square), with the largest misses on wide gaps. Their differences between two substrates under one metal beat predicting none, though for electrons only narrowly without the gaps of over 5 eV, but those between two metals on one substrate didn't: they were 0.44 eV off against 0.38, though 70% of those measured at 0.2 eV or more had the right sign. The works were compared with those of 62 pairs, mostly from liquid drops on ceramics or glass and then raised by 28% (the median by which the solid metals' calculated surface energies exceed their liquids' measured surface tensions), and were 0.76 J/m² too high on average, most of all on nitrides, SiC and diamond, and their differences were worse than predicting none (1.04 against 0.54 J/m²). The dipole is unchecked. Where two metals' barriers were calculated to differ by 0.65 eV or more, the measured difference was typically a third of that, so a ranking of metals is the calculation's, and may not hold in real contacts. The 25 electron barriers that were calculated at 0.6 eV or less, with 1.5 eV or more for holes, were 0.5 eV too low on average. About a fifth of the library was added after this comparison: most of its magnets, ordered alloys and semimetals, every crystal of over 24 atoms, and those with Pr, Nd or a noble gas. Eleven electron barriers with those metals, seven of them Cr's, were then 0.77 eV off, or 0.43 without Cr on BN, which was 2.2 eV too low. Three more were stopped unfinished.", "properties": {"electron barrier": {"bar": "missed, with an error in a change of substrate of 0.63 eV, against a bar of 0.40 and 1.31 for predicting no change", "least_change_taken_as_resolved": "0.65 eV"}, "hole barrier": {"bar": "missed, with an error in a change of substrate of 0.80 eV, against a bar of 0.40 and 1.71 for predicting no change", "least_change_taken_as_resolved": "0.8 eV"}}, "failed": {"a barrier's change between two metals on one substrate": "an error of 0.44 eV, against a bar of 0.40 and 0.38 for predicting no change", "work of separation": "an error in a change of 1.04 J/m², against a bar of 0.45 and 0.54 for predicting no change"}}, "known_limit": "Against measurements of liquid metals on crystals with a gap, this method's works of separation did worse than predicting no change. They are those of ideal, clean faces, and can be many times the measured ones, above all on diamond, SiC and nitrides. Our DFT code often warns that a k-mesh, which is shifted off Γ, lacks the crystal's symmetry. For 107 bulk crystals with that warning, the HSE06 gaps were within 0.1 eV of VASP's. Its effect on the slabs is untested.", "warnings": ["Nothing tests how far the two crystals would react in time, or whether this interface could be grown. Other faces, endings or oxygen contents can give very different values."], "substrate": {"formula": "Mg2NF", "space_group": "I4_1/amd", "lattice_lengths_A": [4.156, 4.156, 9.986], "face": "(100)", "cells_in_the_ending": 1, "outer_planes_before_relaxing": "Mg₄N₂F₂, Mg₄N₂F₂ at 2.1 Å", "on_the_relaxed_bare_face": "each element's outermost atom lies at a depth of 0.0 Å for F, 0.1 Å for Mg and 0.1 Å for N", "hse06_gap_eV": 3.67, "r2scan_rvv10_gap_without_spin_orbit_coupling_eV": 2.93, "spin_orbit_coupling_included": false, "bare_ionisation_energy_eV": 4.97, "bare_electron_affinity_eV": 1.3}, "film": {"formula": "TiAl", "space_group": "P4/mmm", "lattice_lengths_A": [2.806, 2.806, 4.061], "face": "(101)", "cells_in_the_ending": 1, "outer_planes_before_relaxing": "TiAl, TiAl at 2.3 Å", "on_the_relaxed_bare_face": "each element's outermost atom lies at a depth of 0.0 Å for Al and 0.1 Å for Ti", "note": "The lattice lengths are the unstrained crystal's, and the bare levels the strained film's.", "bare_work_function_eV": 4.37}, "fit": "6 cells of TiAl(101) on 2 of Mg₂NF(100), with [010] along [010], in 83.0 Å² and 204 atoms; the film is strained by +1.1% and −1.3% in the plane and +0.3% along its normal", "values": {"electron_barrier_eV": 1.26, "hole_barrier_eV": 2.41, "work_of_separation_J_per_m2": 1.31, "shortest_distance_across_A": 1.94, "interface_dipole_eV": 1.81}, "standard_errors": {}, "definitions": {"electron_barrier_eV": "The substrate's conduction edge less the Fermi level.", "hole_barrier_eV": "The Fermi level less the substrate's valence edge.", "work_of_separation_J_per_m2": "The energy to part the interface into two relaxed slabs, with the film still strained.", "shortest_distance_across_A": "The shortest distance between an atom of the substrate and one of the film.", "interface_dipole_eV": "How far joining raises the film's levels against the substrate's, from where a common vacuum level puts them."}, "search": ["the learned potential PET-MAD, with D3's dispersion, relaxed 32 placings, and has a work of separation of 1.39 J/m² for this one", "Mg₂NF ends, before relaxing and in one cell of its face, in Mg₄N₂F₂, Mg₄N₂F₂ at 2.1 Å", "TiAl ends, before relaxing and in one cell of its face, in TiAl, TiAl at 2.3 Å", "TiAl's (101) is (111) on the fcc-like axes that are often used for it"], "other_endings": [], "bonding": "shortest distance across 1.94 Å (Ti–N, the film's atom first); contacts within 1.17 times their covalent radii and 0.7 Å of both atoms' shortest: Ti–N 2.4 per nm² at 1.94 Å, Al–N 1.2 per nm² at 2.03 Å, Al–Mg 4.8 per nm² at 2.88–2.91 Å, Ti–Mg 4.8 per nm² at 2.99–3.18 Å", "structure": {"cell_A": [[8.312, 0.0, 0.0], [0.0, 9.986, 0.0], [0.0, 0.0, 43.2]], "symbols": "Mg Mg Mg Mg N N F F Mg Mg Mg Mg N N F F Mg Mg Mg Mg N N F F Mg Mg Mg Mg N N F F Mg Mg Mg Mg N N F F Mg Mg Mg Mg N N F F Mg Mg Mg Mg N N F F Mg Mg Mg Mg N N F F Mg Mg Mg Mg N N F F Mg Mg Mg Mg N N F F Mg Mg Mg Mg N N F F Mg Mg Mg Mg N N F F Mg Mg Mg Mg N N F F Mg Mg Mg Mg N N F F Mg Mg Mg Mg N N F F Mg Mg Mg Mg N N F F Mg Mg Mg Mg N N F F Mg Mg Mg Mg N N F F Ti Al Ti Al Ti Al Ti Al Ti Al Ti Al Ti Al Ti Al Ti Al Ti Al Ti Al Ti Al Ti Al Ti Al Ti Al Ti Al Ti Al Ti Al Ti Al Ti Al Ti Al Ti Al Ti Al Ti Al Ti Al Ti Al Ti Al Ti Al Ti Al Ti Al", "substrate_atoms": 144, "positions_from_the_learned_potential_A": [[4.15, 2.89, 7.26], [2.07, 4.6, 7.27], [2.08, 0.44, 7.38], [8.31, 7.04, 7.38], [2.07, 2.48, 7.35], [4.15, 5.0, 7.35], [4.15, 9.86, 7.2], [2.08, 7.62, 7.2], [2.08, 7.86, 9.38], [8.31, 9.61, 9.38], [4.15, 5.32, 9.44], [2.08, 2.17, 9.44], [4.15, 7.48, 9.41], [2.08, 0.01, 9.41], [2.08, 4.97, 9.46], [4.15, 2.52, 9.46], [4.16, 2.86, 11.52], [2.08, 4.62, 11.52], [2.08, 0.37, 11.5], [8.31, 7.12, 11.5], [2.08, 2.49, 11.52], [4.15, 4.99, 11.52], [4.16, 9.97, 11.49], [2.08, 7.51, 11.49], [2.08, 7.86, 13.59], [0.0, 9.62, 13.59], [4.16, 5.36, 13.59], [2.08, 2.13, 13.59], [4.16, 7.49, 13.59], [2.08, 9.99, 13.59], [2.08, 4.99, 13.59], [4.16, 2.5, 13.59], [4.16, 2.87, 15.67], [2.08, 4.62, 15.67], [2.08, 0.37, 15.67], [0.0, 7.12, 15.67], [2.08, 2.5, 15.67], [4.16, 4.99, 15.67], [4.16, 9.99, 15.67], [2.08, 7.49, 15.67], [2.08, 7.86, 17.75], [0.0, 9.62, 17.75], [4.16, 5.36, 17.75], [2.08, 2.13, 17.75], [4.16, 7.49, 17.75], [2.08, 9.99, 17.75], [2.08, 4.99, 17.75], [4.16, 2.5, 17.75], [4.16, 2.86, 19.8], [2.08, 4.62, 19.81], [2.07, 0.35, 19.82], [8.31, 7.15, 19.83], [2.07, 2.49, 19.83], [4.16, 4.99, 19.82], [4.16, 0.01, 19.85], [2.07, 7.53, 19.86], [2.07, 7.87, 21.96], [0.0, 9.66, 21.97], [4.16, 5.36, 21.88], [2.05, 2.15, 21.88], [4.16, 7.48, 21.92], [2.08, 0.03, 21.94], [2.14, 4.82, 21.92], [4.16, 2.55, 21.95], [4.16, 2.91, 23.91], [2.04, 4.72, 24.02], [2.12, 0.35, 24.04], [0.01, 6.94, 24.07], [2.18, 2.5, 24.23], [0.01, 4.88, 23.83], [0.0, 0.52, 23.85], [2.13, 7.39, 24.02], [8.31, 2.89, 7.26], [6.23, 4.6, 7.27], [6.23, 0.44, 7.38], [4.15, 7.04, 7.38], [6.23, 2.48, 7.35], [8.31, 5.0, 7.35], [8.31, 9.86, 7.2], [6.23, 7.62, 7.2], [6.23, 7.86, 9.38], [4.15, 9.61, 9.38], [8.31, 5.32, 9.44], [6.23, 2.17, 9.44], [8.31, 7.48, 9.41], [6.23, 0.01, 9.41], [6.23, 4.97, 9.46], [8.31, 2.52, 9.46], [8.31, 2.86, 11.52], [6.23, 4.62, 11.52], [6.23, 0.37, 11.5], [4.15, 7.12, 11.5], [6.23, 2.49, 11.52], [8.31, 4.99, 11.52], [8.31, 9.97, 11.49], [6.23, 7.51, 11.49], [6.23, 7.86, 13.59], [4.16, 9.62, 13.59], [8.31, 5.36, 13.59], [6.23, 2.13, 13.59], [8.31, 7.49, 13.59], [6.23, 9.99, 13.59], [6.23, 4.99, 13.59], [8.31, 2.5, 13.59], [8.31, 2.87, 15.67], [6.23, 4.62, 15.67], [6.23, 0.37, 15.67], [4.16, 7.12, 15.67], [6.23, 2.5, 15.67], [8.31, 4.99, 15.67], [8.31, 9.99, 15.67], [6.23, 7.49, 15.67], [6.23, 7.86, 17.75], [4.16, 9.62, 17.75], [8.31, 5.36, 17.75], [6.23, 2.13, 17.75], [8.31, 7.49, 17.75], [6.23, 9.99, 17.75], [6.23, 4.99, 17.75], [8.31, 2.5, 17.75], [0.0, 2.86, 19.8], [6.23, 4.62, 19.81], [6.24, 0.35, 19.83], [4.16, 7.13, 19.82], [6.24, 2.49, 19.84], [0.0, 4.99, 19.82], [0.0, 9.97, 19.85], [6.24, 7.52, 19.86], [6.25, 7.87, 21.96], [4.16, 9.62, 21.91], [0.01, 5.34, 21.85], [6.27, 2.15, 21.88], [0.01, 7.48, 21.97], [6.24, 0.03, 21.95], [6.17, 4.83, 21.93], [0.0, 2.49, 22.0], [0.0, 2.78, 24.13], [6.28, 4.74, 24.03], [6.2, 0.36, 24.04], [4.16, 7.13, 24.0], [6.14, 2.5, 24.23], [4.15, 4.99, 24.01], [4.16, 0.12, 23.84], [6.2, 7.32, 24.0], [5.52, 3.87, 35.88], [6.91, 6.35, 36.0], [5.52, 7.27, 33.59], [6.91, 4.77, 33.62], [5.52, 5.66, 31.3], [6.91, 3.17, 31.3], [5.5, 4.08, 28.91], [6.87, 6.6, 29.07], [5.55, 7.53, 26.73], [6.95, 5.11, 26.78], [5.52, 8.86, 35.88], [6.91, 1.36, 36.0], [5.52, 2.27, 33.59], [6.91, 9.76, 33.62], [5.52, 0.67, 31.3], [6.91, 8.16, 31.3], [5.5, 9.06, 29.03], [6.83, 1.61, 29.03], [5.77, 2.51, 26.16], [6.92, 0.03, 26.79], [8.29, 3.87, 35.88], [1.37, 6.35, 36.0], [8.29, 7.27, 33.59], [1.37, 4.77, 33.62], [8.29, 5.66, 31.3], [1.37, 3.17, 31.3], [8.3, 4.15, 29.07], [1.41, 6.6, 29.07], [8.29, 7.61, 27.04], [1.32, 5.11, 26.76], [8.29, 8.86, 35.88], [1.37, 1.36, 36.0], [8.29, 2.27, 33.59], [1.37, 9.76, 33.62], [8.29, 0.67, 31.3], [1.37, 8.16, 31.3], [8.3, 9.16, 29.07], [1.44, 1.61, 29.03], [8.3, 2.59, 27.06], [1.36, 0.04, 26.79], [2.75, 3.87, 35.88], [4.14, 6.35, 36.0], [2.75, 7.27, 33.59], [4.14, 4.77, 33.62], [2.75, 5.66, 31.3], [4.14, 3.17, 31.3], [2.77, 4.08, 28.91], [4.14, 6.56, 28.95], [2.72, 7.53, 26.7], [4.14, 5.08, 26.02], [2.75, 8.86, 35.88], [4.14, 1.36, 36.0], [2.75, 2.27, 33.59], [4.14, 9.76, 33.62], [2.75, 0.67, 31.3], [4.14, 8.16, 31.3], [2.78, 9.06, 29.02], [4.14, 1.59, 28.83], [2.53, 2.5, 26.16], [4.14, 9.99, 26.6]], "relaxed_positions_A": [[4.15, 2.89, 7.26], [2.07, 4.6, 7.27], [2.08, 0.44, 7.38], [8.31, 7.04, 7.38], [2.07, 2.48, 7.35], [4.15, 5.0, 7.35], [4.15, 9.86, 7.2], [2.08, 7.62, 7.2], [2.08, 7.86, 9.38], [8.31, 9.61, 9.38], [4.15, 5.32, 9.44], [2.08, 2.17, 9.44], [4.15, 7.48, 9.41], [2.08, 0.01, 9.41], [2.08, 4.97, 9.46], [4.15, 2.52, 9.46], [4.16, 2.86, 11.52], [2.08, 4.62, 11.52], [2.08, 0.37, 11.5], [8.31, 7.12, 11.5], [2.08, 2.49, 11.52], [4.15, 4.99, 11.52], [4.16, 9.97, 11.49], [2.08, 7.51, 11.49], [2.08, 7.86, 13.59], [0.0, 9.62, 13.59], [4.16, 5.36, 13.59], [2.08, 2.13, 13.59], [4.16, 7.49, 13.59], [2.08, 9.99, 13.59], [2.08, 4.99, 13.59], [4.16, 2.5, 13.59], [4.16, 2.87, 15.67], [2.08, 4.62, 15.67], [2.08, 0.37, 15.67], [0.0, 7.12, 15.67], [2.08, 2.5, 15.67], [4.16, 4.99, 15.67], [4.16, 9.99, 15.67], [2.08, 7.49, 15.67], [2.08, 7.86, 17.75], [0.0, 9.62, 17.75], [4.16, 5.36, 17.75], [2.08, 2.13, 17.75], [4.16, 7.49, 17.75], [2.08, 9.99, 17.75], [2.08, 4.99, 17.75], [4.16, 2.5, 17.75], [4.16, 2.86, 19.82], [2.08, 4.62, 19.82], [2.08, 0.35, 19.84], [8.31, 7.15, 19.83], [2.08, 2.49, 19.84], [4.16, 4.99, 19.81], [4.16, -0.0, 19.84], [2.08, 7.53, 19.83], [2.07, 7.86, 21.95], [-0.0, 9.65, 21.97], [4.16, 5.37, 21.9], [2.04, 2.14, 21.92], [4.16, 7.48, 21.91], [2.08, 0.03, 21.94], [2.15, 4.84, 21.91], [4.16, 2.56, 21.96], [4.16, 2.94, 23.91], [2.02, 4.81, 24.03], [2.09, 0.34, 24.05], [0.01, 6.95, 24.07], [2.17, 2.5, 24.23], [0.0, 4.9, 23.81], [-0.0, 0.51, 23.83], [2.1, 7.16, 23.88], [8.31, 2.89, 7.26], [6.23, 4.6, 7.27], [6.23, 0.44, 7.38], [4.15, 7.04, 7.38], [6.23, 2.48, 7.35], [8.31, 5.0, 7.35], [8.31, 9.86, 7.2], [6.23, 7.62, 7.2], [6.23, 7.86, 9.38], [4.15, 9.61, 9.38], [8.31, 5.32, 9.44], [6.23, 2.17, 9.44], [8.31, 7.48, 9.41], [6.23, 0.01, 9.41], [6.23, 4.97, 9.46], [8.31, 2.52, 9.46], [8.31, 2.86, 11.52], [6.23, 4.62, 11.52], [6.23, 0.37, 11.5], [4.15, 7.12, 11.5], [6.23, 2.49, 11.52], [8.31, 4.99, 11.52], [8.31, 9.97, 11.49], [6.23, 7.51, 11.49], [6.23, 7.86, 13.59], [4.16, 9.62, 13.59], [8.31, 5.36, 13.59], [6.23, 2.13, 13.59], [8.31, 7.49, 13.59], [6.23, 9.99, 13.59], [6.23, 4.99, 13.59], [8.31, 2.5, 13.59], [8.31, 2.87, 15.67], [6.23, 4.62, 15.67], [6.23, 0.37, 15.67], [4.16, 7.12, 15.67], [6.23, 2.5, 15.67], [8.31, 4.99, 15.67], [8.31, 9.99, 15.67], [6.23, 7.49, 15.67], [6.23, 7.86, 17.75], [4.16, 9.62, 17.75], [8.31, 5.36, 17.75], [6.23, 2.13, 17.75], [8.31, 7.49, 17.75], [6.23, 9.99, 17.75], [6.23, 4.99, 17.75], [8.31, 2.5, 17.75], [-0.0, 2.86, 19.83], [6.23, 4.62, 19.82], [6.24, 0.35, 19.84], [4.16, 7.13, 19.83], [6.24, 2.49, 19.84], [-0.0, 4.99, 19.82], [-0.0, 9.99, 19.84], [6.24, 7.53, 19.83], [6.25, 7.86, 21.95], [4.16, 9.61, 21.93], [0.0, 5.35, 21.86], [6.27, 2.14, 21.92], [0.0, 7.5, 21.92], [6.23, 0.03, 21.95], [6.16, 4.84, 21.91], [-0.0, 2.48, 21.98], [-0.0, 2.85, 24.17], [6.29, 4.84, 24.04], [6.22, 0.34, 24.05], [4.15, 7.12, 24.03], [6.14, 2.5, 24.23], [4.15, 5.0, 24.05], [4.15, 0.04, 23.88], [6.22, 7.1, 23.86], [5.52, 3.9, 36.0], [6.9, 6.38, 36.12], [5.52, 7.3, 33.72], [6.91, 4.8, 33.74], [5.52, 5.7, 31.43], [6.91, 3.2, 31.43], [5.48, 4.1, 29.0], [6.86, 6.59, 29.18], [5.51, 7.47, 26.88], [6.95, 5.05, 26.84], [5.52, 8.9, 36.0], [6.9, 1.39, 36.12], [5.52, 2.31, 33.72], [6.91, 9.79, 33.74], [5.52, 0.7, 31.43], [6.91, 8.19, 31.43], [5.5, 9.06, 29.16], [6.83, 1.62, 29.14], [5.77, 2.48, 26.14], [6.9, -0.04, 26.85], [8.29, 3.9, 36.0], [1.36, 6.38, 36.12], [8.29, 7.3, 33.72], [1.37, 4.8, 33.74], [8.29, 5.7, 31.43], [1.36, 3.2, 31.43], [8.29, 4.17, 29.16], [1.41, 6.59, 29.18], [8.29, 7.49, 27.11], [1.31, 5.05, 26.82], [8.29, 8.9, 36.0], [1.36, 1.39, 36.12], [8.29, 2.31, 33.72], [1.37, 9.79, 33.74], [8.29, 0.7, 31.43], [1.36, 8.19, 31.43], [8.29, 9.2, 29.14], [1.45, 1.62, 29.14], [8.3, 2.46, 27.14], [1.37, -0.03, 26.84], [2.75, 3.9, 36.0], [4.13, 6.38, 36.12], [2.75, 7.3, 33.72], [4.14, 4.8, 33.74], [2.75, 5.7, 31.43], [4.14, 3.2, 31.43], [2.79, 4.1, 29.0], [4.13, 6.57, 29.11], [2.75, 7.47, 26.86], [4.14, 5.11, 26.07], [2.75, 8.9, 36.0], [4.13, 1.39, 36.12], [2.75, 2.31, 33.72], [4.14, 9.79, 33.74], [2.75, 0.7, 31.43], [4.14, 8.19, 31.43], [2.77, 9.06, 29.15], [4.14, 1.6, 28.96], [2.52, 2.48, 26.13], [4.14, 9.95, 26.71]], "largest_force_eV_per_A": 0.045}, "run_times": ["structure search with the learned potential PET-MAD and D3 (204 atoms): 263 s on 16 vCPUs (AMD EPYC).", "r²SCAN+rVV10 potentials and edges of a bulk crystal in our DFT code (8 atoms): 4 s on 16 vCPUs (AMD EPYC).", "HSE06 band edges of a bulk crystal in our DFT code (8 atoms): 4 s on 16 vCPUs (AMD EPYC).", "r²SCAN+rVV10 relaxation of a slab in our DFT code, 3 runs (60 to 204 atoms): 48 to 735 s each on 16 vCPUs (AMD EPYC, Intel Xeon).", "r²SCAN+rVV10 single point of a slab in our DFT code, 3 runs (60 to 204 atoms): 86 to 690 s each on 16 vCPUs (Intel Xeon)."]}